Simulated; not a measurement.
{"formula": "Ba4US6", "space_group": "R-3c", "property": "Bader charges", "method": {"name": "r²SCAN+rVV10, with Bader's analysis of the density", "program": "our DFT code", "known_error": "In our tests on over 100 crystals, our DFT code's and VASP's mean charges of an element differed by 0.01 e in the median, and by about 0.3 e at most, in perchlorates, where our DFT code's match a calculation with all the electrons."}, "notes": ["Sites are numbered by element in the order of the structure's list, and are given only where an element's atoms differ by 0.05 e or more.", "A Bader charge is not an oxidation state: in a salt it's usually smaller, and in an alloy it also counts how the atoms share the space.", "Our own script averages the atoms' charges, and gives any maximum of the density on a bond between two like atoms of a non-metal or metalloid to those atoms.", "The values leave out spin–orbit coupling.", "The remaining notes are on the crystal's structure and ground state.", "A partly filled 5f shell has several states in r²SCAN, and a calculation can end in one that is up to 0.1 eV per atom above the lowest, with another gap and another ranking of the magnetic orders.", "The ground state's moments on uranium are the spins alone, without the orbital moments that spin–orbit coupling brings. The real moments on uranium, and their order, may be quite different, or they may vanish.", "r²SCAN puts the filled 5f levels of uranium too high and the empty ones too low, so the real gap may be much wider than r²SCAN's.", "With spin–orbit coupling a gap in r²SCAN+rVV10 is usually too narrow, so it needn't be nearer the real one than the gap without.", "r²SCAN+rVV10 can choose the wrong magnetic order, or give one to a crystal that really has none."], "caution": "The crystal's structure or ground state is in some doubt; see the notes after the results.", "values": {"mean_charges_e": {"Ba": 1.48, "U": 2.05, "S": -1.33}, "charges_of_unlike_sites_e": {"Ba1": 1.43, "Ba2": 1.5}, "mean_basin_volumes_Å3": {"Ba": 27.6, "U": 19.0, "S": 32.8}}, "structure": {"cell": {"a": 12.207, "c": 15.185}, "sites": [["Ba", "6a", 0, 0, 0.25], ["Ba", "18e", 0.3715, 0, 0.25], ["U", "6b", 0, 0, 0], ["S", "36f", 0.027, 0.1923, 0.3955]], "relaxed_in": "r²SCAN+rVV10", "starting_structure": "a guess, made by putting other elements into another crystal's structure, and relaxing or resizing it with learned potentials"}, "ground_state": {"method": "r²SCAN+rVV10", "program": "our DFT code", "energy_above_hull_meV_per_atom": 0, "magnetic_order": "antiferromagnetic", "kind_of_order_is_decided_in_this_method": false}, "notes_on_the_results": {"notes": ["The remaining notes are on the crystal's structure and ground state.", "The magnetic order is undecided, since the lowest states are too close to rank with confidence. The spins lie 7.5 Å or more apart and hardly couple, so they would be paramagnetic at all but the lowest temperatures.", "The gap depends on the order: in r²SCAN+rVV10 and on the same k-points, another state, with a net moment of 2.0 μB per formula unit, has a gap that is 0.11 eV narrower."]}, "run_times": {"this_property": ["Our DFT code, r²SCAN+rVV10 single point with Bader charges (22 atoms, 54 k-points, spin-polarised): 2.9 min on 16 vCPUs (AMD EPYC)."]}}